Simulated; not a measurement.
{"reaction": "Pt(MeCp)(CH3)I2 + HI → Pt(MeCp)I3 + CH4", "what": "Protolysis in the gas: the I of HI takes the place of CH3 on Pt, and that leaves with its H.", "abbreviations": {"MeCp": "methylcyclopentadienyl, C6H7"}, "about": "One reaction of two uncharged molecules in the gas. The first is a precursor for atomic layer or chemical vapour deposition, a fragment of one or the product of its earlier exchanges, and the other a co-reactant, etchant, by-product or radical that it may meet. Such reactions run where doses overlap, and are only analogues of those on a surface. The reaction was listed by rule, so the same pair may react faster in another way, and its molecules may never have been made. Each is taken as a monomer, though some, such as BH3 and many of Al's, dimerise. Formulas show which atoms are joined, and no multiple bonds.", "method": {"program": "PySCF 2.15.1, in Gaussian basis sets with density fitting. Elements beyond Kr have scalar-relativistic core potentials, and lighter ones no relativity.", "search": "The learned potential OrbMol-v2 searched each molecule's shapes, conformers and spins. It sought the path from random guesses with the bonds half made, and by drawing the free molecules together, and followed each saddle down on both sides. Isomers of one complex are taken to interconvert freely.", "structures": "The lowest few forms of each molecule and the lowest path's saddles were relaxed in ωB97X-D3(BJ), in def2-TZVP with def2-SVP on C and H. So were that path's intermediates, and the reactants' complex and the deepest one where the potential binds them by over 34 kJ/mol, in one whole spin. That functional also gave the harmonic vibrations (by finite differences), the dipoles, the Mayer bond orders and the Hirshfeld charges, whose free atoms are spherical, spin-restricted Hartree–Fock ones.", "energies": "Single points on those structures in def2-TZVPD, with no counterpoise correction. ωB97M-V is the main method, and each molecule has the spin that is lowest in it. Open shells are unrestricted, and so is a singlet saddle, pair's complex or molecule with a partly filled d shell, where ωB97X-D3(BJ) finds that lower. Those states were tested for stability only in that functional, from which the others start. The d⁰ molecules of Cr, Ru and Os were tested too, unless a doubt says otherwise, but are taken as open shells only where all four functionals prefer that by 8 kJ/mol or more, since exact exchange favours it. Other singlet molecules are restricted and untested. r²SCAN has no exact exchange, and usually puts barriers too low. Spin–orbit coupling is left out, but for the levels of free O, OH and halogen atoms, which are from separate first-order PBE0 runs in our DFT code.", "thermal_terms": "Ideal gases at 1 bar, of rigid rotors with unscaled harmonic vibrations, each in one conformer. The entropy of modes under about 100 cm⁻¹ is damped by Grimme's formula. All the methods share these terms.", "rates": "Transition-state theory from the free reactants over each saddle, with Eckart's tunnelling. That is in series with their meeting, as hard spheres 5 Å across, and with the products' parting, by detailed balance with such a meeting (or for a single product, with its falling apart at kT/h). They're forward rates, in the limit of high pressure, with any complex in a steady state. An error of 10 kJ/mol changes one eightfold at 300 °C. The shared entropies' error can be tenfold too, and isn't in the spread."}, "known_errors": ["Against measurements on small molecules, ωB97M-V missed three of our five marks. Its reaction enthalpies are off by 7 kJ/mol on average (8%) in 27 cases with no transition metal, which passed, and by 20 (24%) in 14 with one, which missed. Its 16 rates of abstraction are off threefold on average, which passed. Its 12 other rates are off twentyfold, and their changes between like cases by 106%, which missed. The worst are its only two of transition metals: Ti(NMe2)4 with NH3 is ten million times too slow, for no known reason, and Fe(CO)4 with H2, which changes spin, 20,000 times too fast. Its 20 activation energies are off by 7 kJ/mol (42%), which missed. In that order CCSD(T), which lacks that Ti case, is off by 6%, 16%, elevenfold, eightfold and 21%. Four more cases have no calculated rate. Nearly all the rates are of silanes and germanes, and none is of Mo, W, Ru, Rh or Ir, nor of an exchange between centres, a silylation, an addition to an oxo or a transfer of O.", "In 47 random cases with a rate, most of them small, a separate search from other random starts gave one over ten times higher in 1 (2%), by 300,000 times, and over ten times lower in 2.", "DFT refines only the potential's lowest saddle for a stage, unless that fails. "], "molecules": {"Pt(MeCp)(CH3)I2": {"spin": "singlet", "reacting_bonds": ["Pt–C 2.06 Å, order 0.92"], "charges_e": ["Pt +0.41"], "dipole_D": 6.83, "symmetry_number": 1}, "HI": {"spin": "singlet", "reacting_bonds": ["H–I 1.61 Å, order 0.99"], "dipole_D": 0.51, "symmetry_number": 1}, "Pt(MeCp)I3": {"spin": "singlet", "reacting_bonds": ["Pt–I 2.58 Å, order 0.83"], "charges_e": ["Pt +0.37"], "dipole_D": 8.07, "symmetry_number": 1}, "CH4": {"spin": "singlet", "reacting_bonds": ["H–C 1.10 Å, order 1.00"], "dipole_D": 0.0, "symmetry_number": 12}}, "reaction_enthalpy_at_298_K_kJ_mol": {"ωB97M-V": -81.4, "PW6B95-D3(BJ)": -93.9, "PBE0-D3(BJ)": -86.4, "r²SCAN-D4": -81.8, "range": "12.5 kJ/mol, 15% of their mean size", "signs": "agree"}, "of_which_zero_point_kJ_mol": 6.4, "reaction_entropy_at_298_K_J_mol_K": -11.5, "ωB97M-V_reaction_free_energy_at_1_bar_kJ_mol": {"100 °C": -76.7, "200 °C": -74.7, "300 °C": -72.6, "400 °C": -70.2}, "paths": [{"whole_spin": "singlet", "tries": 224, "path": "The lowest found. A lower one may exist.", "stages": [{"imaginary_mode_cm-1": "859i", "enthalpy_over_the_free_reactants_at_298_K_kJ_mol": {"ωB97M-V": 136.7, "PW6B95-D3(BJ)": 125.1, "PBE0-D3(BJ)": 116.5, "r²SCAN-D4": 119.0, "range": "20.2 kJ/mol, 16% of their mean size", "signs": "agree"}, "of_which_zero_point_kJ_mol": -1.2, "entropy_at_298_K_J_mol_K": -152.5, "parting": ["Pt–C 2.24 Å, order 0.61", "H–I 2.20 Å, order 0.45"], "forming": ["Pt–I 3.80 Å, order 0.08", "H–C 1.33 Å, order 0.44"], "other_bonds_between_the_two": ["Pt–H 2.00 Å, order 0.13"], "charge_on_the_first_reactants_atoms_e": 0.44, "structure_Å": "Pt 0.00 0.00 0.00; C 1.45 0.02 1.71; H 0.91 -0.66 2.38; H 2.52 -0.22 1.82; H 1.34 1.07 1.99; C -1.74 -0.92 -2.68; H -1.21 -1.87 -2.79; H -2.05 -0.57 -3.67; H -2.64 -1.10 -2.07; C -0.87 0.11 -2.04; C -1.31 1.23 -1.26; H -2.34 1.43 -0.98; C -0.17 2.02 -0.89; H -0.18 2.94 -0.30; C 0.99 1.39 -1.45; H 2.03 1.67 -1.31; C 0.57 0.20 -2.13; H 1.25 -0.51 -2.60; I -0.12 -2.59 0.13; I -1.83 0.16 1.86; I 3.64 -0.82 -0.75; H 1.90 -0.34 0.52"}]}], "rates": {"°C": [100, 200, 300, 400], "log10_rate_constant_cm3_per_molecule_and_s": {"ωB97M-V": [-33.4, -29.3, -26.6, -24.7], "PW6B95-D3(BJ)": [-31.7, -28.0, -25.6, -23.8], "PBE0-D3(BJ)": [-30.6, -27.1, -24.8, -23.1], "r²SCAN-D4": [-30.9, -27.3, -25.0, -23.3], "range": [2.8, 2.2, 1.8, 1.6]}, "ωB97M-V_log10_chance_per_collision": [-23.7, -19.7, -17.0, -15.2], "ωB97M-V_limited_at_300_°C_by": "a saddle", "ωB97M-V_tunnelling_factor_at_the_highest_saddle": [1.7, 1.4, 1.2, 1.2]}, "run_times": ["search over shapes, conformers and spins, with the learned potential OrbMol-v2, 4 runs (2 to 20 atoms): 7 to 96 s each on 4 vCPUs (Intel Xeon).", "ωB97X-D3(BJ) relaxations and vibrations, and single points in four functionals, in PySCF, 2 runs (17 to 20 atoms): 5,043 to 5,287 s each on 16 vCPUs (AMD EPYC).", "ωB97X-D3(BJ) relaxations and vibrations, and single points in four functionals, in PySCF, 2 runs (2 to 5 atoms): 11 to 15 s each on 4 vCPUs (AMD EPYC).", "search for a reaction's path, with the learned potential OrbMol-v2, 2 runs (22 atoms): 1,242 to 1,394 s each on 16 vCPUs (AMD EPYC).", "ωB97X-D3(BJ) saddle search and vibrations, and single points in four functionals, in PySCF (22 atoms): 2,965 s on 16 vCPUs (AMD EPYC)."]}